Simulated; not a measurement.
{"series": "Adsorption of the compounds MCl5 on GaN(0001), with OH on three in four of the top Ga atoms and H₂O on the rest", "what_changes": "the central atom M", "about": "These values are gathered from the members' own records, and the series may have further members that aren't given here. A pair of members is compared in the methods that have both. The methods disagree on it if two put it in opposite orders, each by more than any stated margin, and it's otherwise too close to tell if one is within that margin. Signs are counted likewise. A percentage is null where the mean size is within the margin. Agreement between methods doesn't show that they're right.", "quantities": [{"quantity": "adsorption energy, in eV", "methods_and_checks": ["Plane-wave PAW DFT, with one adsorbate in a periodic slab's cell. A learned potential proposed the poses, r²SCAN+rVV10 relaxed the best, and the other functionals took its lowest structure, which they relaxed again on metals and left as it was elsewhere, so another form may be lower in them. Each value is for the lowest structure found in which the adsorbate stays whole, counted from the clean slab and the free adsorbate, and is negative for binding. A member that reacted in every start, or in effect in its lowest structure, is missing. Reactions weren't searched for and no barrier was calculated, so a member with no remark on a lower product may be only metastable too. Members can also differ in their cell, as each one's coverage shows, and unlike surfaces in their slab's thickness and in how fully they're ended."], "members": [{"member": "MoCl5", "note": "1.0 per nm²; Mo bonded to the surface's O at 1.83 Å, hydrogen-bonded, with 2 O–H bonds of the slab opened; counted from a metastable form of the clean slab; the search also met a lower product of a reaction, at -2.38 eV in r²SCAN+rVV10; its class is unchecked against measurements", "r²SCAN+rVV10": -1.9, "rev-vdW-DF2": -1.65, "RPBE-D3": -1.39, "HSE06-D3": -2.15, "ωB97M-V": -1.8}, {"member": "TaCl5", "note": "1.0 per nm²; Ta bonded to the surface's O at 1.90 Å, hydrogen-bonded, with 3 O–H bonds of the slab opened; counted from a metastable form of the clean slab; its class is unchecked against measurements", "r²SCAN+rVV10": -1.91, "rev-vdW-DF2": -1.65, "RPBE-D3": -1.33, "HSE06-D3": -2.14, "ωB97M-V": -1.83}, {"member": "WCl5", "note": "1.0 per nm²; W bonded to the surface's O at 1.84 Å, hydrogen-bonded, with 2 O–H bonds of the slab opened; counted from a metastable form of the clean slab; the search also met a lower product of a reaction, at -2.25 eV in r²SCAN+rVV10; its class is unchecked against measurements", "r²SCAN+rVV10": -2.11, "rev-vdW-DF2": -1.84, "RPBE-D3": -1.59, "HSE06-D3": -2.38, "ωB97M-V": -2.02}], "agreement": {"margin": 0.05, "all methods": {"on_each_member's_sign": {"agree": 3, "disagree": 0}, "on_each_pair's_order": {"agree": 2, "disagree": 0, "too_close_to_tell": 1}}, "rev-vdW-DF2 against r²SCAN+rVV10": {"on_each_member's_sign": {"agree": 3, "disagree": 0}, "on_each_pair's_order": {"agree": 2, "disagree": 0, "too_close_to_tell": 1}, "mean_difference": 0.26, "mean_absolute_difference_as_percent_of_the_mean_size": 13.2, "mean_absolute_difference_in_changes_between_members_as_percent_of_their_mean_size": 9.5}, "RPBE-D3 against r²SCAN+rVV10": {"on_each_member's_sign": {"agree": 3, "disagree": 0}, "on_each_pair's_order": {"agree": 2, "disagree": 0, "too_close_to_tell": 1}, "mean_difference": 0.537, "mean_absolute_difference_as_percent_of_the_mean_size": 27.2, "mean_absolute_difference_in_changes_between_members_as_percent_of_their_mean_size": 33.3}, "HSE06-D3 against r²SCAN+rVV10": {"on_each_member's_sign": {"agree": 3, "disagree": 0}, "on_each_pair's_order": {"agree": 2, "disagree": 0, "too_close_to_tell": 1}, "mean_difference": -0.25, "mean_absolute_difference_as_percent_of_the_mean_size": 12.7, "mean_absolute_difference_in_changes_between_members_as_percent_of_their_mean_size": 19.0}, "ωB97M-V against r²SCAN+rVV10": {"on_each_member's_sign": {"agree": 3, "disagree": 0}, "on_each_pair's_order": {"agree": 2, "disagree": 0, "too_close_to_tell": 1}, "mean_difference": 0.09, "mean_absolute_difference_as_percent_of_the_mean_size": 4.6, "mean_absolute_difference_in_changes_between_members_as_percent_of_their_mean_size": 9.5}}}]}